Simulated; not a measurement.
{"formula": "Gd2HgPb3", "space_group": "Cmmm", "property": "magnetic ground state among collinear orders", "method": {"name": "r²SCAN", "program": "dft", "known_error": "On compounds whose moments are Gd's in our tests, it told rightly whether a magnet has a net moment or is an antiferromagnet in 74 of 88, and gave a net moment to 14 of the 68 antiferromagnets. Its competing phases and elements may have used any of our builds. Put on one zero, their energies agreed within 0.13 meV per atom in nine of ten, but about one magnetic run in fifty ended in another state."}, "notes": ["The moments are spins alone, and a site's is that within a sphere whose radius is about 0.4 of its atom's shortest bond.", "The values with spin–orbit coupling rest on a further run, with no atom moved and the spins started along c. All the others leave it out.", "r²SCAN can choose the wrong magnetic order in a metal."], "caution": "Some of these results are doubtful; see the notes after them.", "structure": {"cell": {"a": 4.534, "b": 15.623, "c": 4.68}, "sites": [["Gd", "4i", 0, 0.3515, 0], ["Hg", "2c", 0.5, 0, 0.5], ["Pb", "2a", 0, 0, 0], ["Pb", "4j", 0, 0.176, 0.5]], "relaxed_in": "r²SCAN", "starting_structure": "a guess, made by putting other elements into another crystal's structure, and relaxing or resizing it with learned potentials"}, "values": {"magnetic_order": "antiferromagnetic", "kind_of_order_is_decided_in_this_method": true, "net_moment_μB_per_formula_unit": 0.0, "site_moments_μB": {"Gd": [7.24, -7.24]}, "with_spin_orbit": {"sizes_of_spin_moments_μB": {"Gd": 7.21}}, "without_it_on_the_same_k_points": {"sizes_of_spin_moments_μB": {"Gd": 7.24}}, "list_of_orders": [{"order": "the ground state's order (spins opposed in none of the Gd–Gd pairs at 3.90 Å, all at 4.64 Å and all at 4.68 Å)", "energy_meV_per_magnetic_atom": -34}, {"order": "spins opposed in half of the Gd–Gd pairs at 3.90 Å, none at 4.64 Å and none at 4.68 Å", "energy_meV_per_magnetic_atom": -29}, {"order": "spins opposed in all of the Gd–Gd pairs at 3.90 Å, all at 4.64 Å and all at 4.68 Å", "energy_meV_per_magnetic_atom": -26}, {"order": "spins opposed in none of the Gd–Gd pairs at 3.90 Å, none at 4.64 Å and all at 4.68 Å", "energy_meV_per_magnetic_atom": -17.6}, {"order": "parallel spins", "energy_meV_per_magnetic_atom": 0}]}, "ground_state": {"method": "r²SCAN", "program": "dft", "energy_above_hull_meV_per_atom": 0}, "notes_on_the_results": {"notes": ["By their coarse meshes of k-points, the list's energies can be several meV off.", "Spins are parallel out to 4.53 Å, and opposed in all of the Gd–Gd pairs at 4.64 Å and in all at 4.68 Å.", "This is the lowest state found from 12 collinear starts. The list's distances and energies, per Gd, are from rougher runs with fewer k-points, on the structure relaxed from parallel spins. With the full k-points, and relaxed only where that promised a gain, this state lies 34 meV per Gd below parallel spins. Relaxing this order promised next to no gain, so its structure is the one to which the parallel start relaxed. The list leaves out further states, from −16.2 up."]}}